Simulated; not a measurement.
{"formula": "RaPH", "space_group": "R3m", "property": "effective masses", "method": {"name": "r²SCAN+rVV10 without spin–orbit coupling or phonons, as the bare bands' conductivity masses, averaged over each edge's carriers at 300 K", "program": "The DFT code and BoltzTraP2 26.3.1", "known_error": "In our tests against HSE06 with spin–orbit coupling, r²SCAN's mean masses were 8% off for the electrons of 12 semiconductors and 13% off for the holes of nine, which were mostly too light."}, "notes": ["A carrier's mass is the harmonic mean over directions.", "The distance to the next band is the least at one k-point, among the states within 0.1 eV of the edge.", "Spin–orbit coupling on its heavy atoms can change the masses markedly.", "Spin–orbit coupling splits a degenerate valence top, and can make the holes' density-of-states mass lighter.", "Coordinates of k are in the reciprocal axes of the conventional cell.", "The remaining notes are on the crystal's structure and ground state.", "Nearly all the compounds of Ra from which the hull is built are copies of like elements' compounds, so a missing competing phase is likelier than usual.", "The gap in r²SCAN+rVV10 is typically 20 to 30% too narrow, by our tests."], "structure": {"cell": {"a": 5.066, "c": 10.81}, "sites": [["Ra", "3a", 0, 0, 0], ["P", "3a", 0, 0, 0.4957], ["H", "3a", 0, 0, 0.3622]], "relaxed_in": "r²SCAN+rVV10", "starting_structure": "a guess, made by putting other elements into another crystal's structure, with its cell estimated from like compounds, by learned potentials and a fit to DFT's volumes"}, "values": {"electron_mass_mₑ": 0.48, "electron_masses_by_direction_mₑ": {"in the ab plane": 0.53, "along c": 0.41}, "electron_density_of_states_mass_mₑ": 1.2, "effective_density_of_conduction_states_at_300_K_per_cm3": 3.2e+19, "conduction_bottom_at": "zone-boundary point k = (0, 0.5, 1)", "distance_to_the_next_conduction_band_eV": 3.0, "hole_mass_mₑ": 0.58, "hole_masses_by_direction_mₑ": {"in the ab plane": 0.56, "along c": 0.64}, "hole_density_of_states_mass_mₑ": 1.1, "effective_density_of_valence_states_at_300_K_per_cm3": 2.7e+19, "valence_top_at": "Γ", "distance_to_the_next_valence_band_eV": 0.0}, "ground_state": {"method": "r²SCAN+rVV10", "program": "dft", "energy_above_hull_meV_per_atom": 0, "magnetic_order": "none"}, "notes_on_the_results": {"notes": ["Two bands meet at the valence top, to within 5 meV."]}, "run_times": {"this_property": ["r²SCAN+rVV10 single point with band energies, 6 runs (3 atoms, 5×5×5 k-mesh): from 7 s (bands at 95 k-points) to 20 s (bands at 320 k-points) on 4 vCPUs (Intel Xeon), summing to 84 s.", "BoltzTraP2, band interpolation and Boltzmann transport (3 atoms, 3 bands, 669 irreducible k-points): 38 s on 4 vCPUs (Intel Xeon).", "Together these used 8.1 vCPU-minutes."]}}